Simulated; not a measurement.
{"material": "Pnma Ca₂Ge(011) on I-42d CuGaS₂(110)", "family": "junctions of semiconductors and insulators", "design": {"substrate": "CuGaS2", "film": "Ca2Ge", "fit": 1}, "method": "One abrupt interface between two stoichiometric slabs in vacuum, at 0 K, with the film strained to the substrate. Indices are on the axes of each space group's standard setting. Each crystal was relaxed beforehand in r²SCAN+rVV10 in VASP. The learned potential PET-MAD ranked its faces and endings, and with D3 chose the arrangement, and but for magnetic metals and some other magnets set the film's thinning and inner displacements and each slab's far face, which DFT holds as they are. r²SCAN+rVV10 in our DFT code (PAW, 480 eV, dipole correction) relaxed up to 6 Å on each side of the interface, and the same atoms of each slab alone, for up to three pairs of endings. The values are those of the pair with the highest work of separation less the cost of its two cuts, which is the potential's less what the bare slabs gain in DFT. Band edges are those of the unstrained bulk crystals in HSE06, plus any spin–orbit shift from r²SCAN in VASP, lined up by the atoms' potentials in each slab's middle, and followed to the interface along any field there.", "check_against_measurements": {"summary": "The valence offsets were compared with published measurements on 103 pairs, whatever face was measured, and the conduction offsets on 40, many of them derived from measured gaps. They were 0.91 and 0.93 eV off (root mean square). Half of the valence offsets were within 0.38 eV, but 19 missed by over 1 eV, and the worst by 3.9 eV. Sorted afterwards, those with a face that is said to be made neutral by a partly filled plane, or with a warning of a field, did no better than predicting no change, and those with a gap of over 6 eV were about 1.2 eV off. The work and the dipole are unchecked. About a fifth of the library was added after this comparison: most of its magnets, ordered alloys and semimetals, every crystal of over 24 atoms, and those with Pr, Nd or a noble gas.", "properties": {"valence offset": {"bar": "missed, with a mean error in a change of 0.92 eV, against a bar of 0.35 and 1.76 for predicting no change", "least_change_taken_as_resolved": "0.95 eV"}, "conduction offset": {"bar": "missed, with a mean error in a change of 0.70 eV, against a bar of 0.35 and 1.42 for predicting no change", "least_change_taken_as_resolved": "0.95 eV"}}}, "known_limit": "Our DFT code often warns that a k-mesh, which is shifted off Γ, lacks the crystal's symmetry. For 107 bulk crystals with that warning, the HSE06 gaps were within 0.1 eV of VASP's. Its effect on the slabs is untested.", "warnings": ["Nothing tests how far the two crystals would react in time, or whether this interface could be grown. Other faces, endings or oxygen contents can give very different values."], "caution": "Some of these results are doubtful; see the notes after them.", "substrate": {"formula": "CuGaS2", "space_group": "I-42d", "lattice_lengths_A": [5.306, 5.306, 10.462], "face": "(110)", "cells_in_the_ending": 1, "outer_planes_before_relaxing": "CuGaS₂, CuGaS₂ at 1.9 Å", "on_the_relaxed_bare_face": "each element's outermost atom lies at a depth of 0.0 Å for S, 0.8 Å for Cu and 0.8 Å for Ga", "hse06_gap_eV": 2.18, "r2scan_rvv10_gap_without_spin_orbit_coupling_eV": 1.28, "spin_orbit_coupling_included": true, "bare_ionisation_energy_eV": 6.03, "bare_electron_affinity_eV": 3.84}, "film": {"formula": "Ca2Ge", "space_group": "Pnma", "lattice_lengths_A": [7.615, 4.823, 8.999], "face": "(011)", "cells_in_the_ending": 1, "outer_planes_before_relaxing": "Ca₂, Ca₂Ge₂ at 1.1 Å, Ca₂Ge₂ at 2.5 Å", "on_the_relaxed_bare_face": "each element's outermost atom lies at a depth of 0.0 Å for Ca and 1.0 Å for Ge", "note": "The lattice lengths are the unstrained crystal's, and the bare levels the strained film's.", "hse06_gap_eV": 0.69, "r2scan_rvv10_gap_without_spin_orbit_coupling_eV": 0.56, "spin_orbit_coupling_included": true, "bare_ionisation_energy_eV": 2.51, "bare_electron_affinity_eV": 1.82}, "fit": "1 cell of Ca₂Ge(011) on 2 of CuGaS₂(110), with [100] along [1-10], in 78.5 Å² and 168 atoms; the film is strained by +2.5% and −1.5% in the plane and −0.4% along its normal", "values": {"valence_offset_eV": 1.65, "conduction_offset_eV": 0.16, "work_of_separation_J_per_m2": 1.36, "shortest_distance_across_A": 2.39, "interface_dipole_eV": -1.87, "alignment": "staggered (type II), with the lower conduction edge in CuGaS₂ and the higher valence edge in Ca₂Ge"}, "standard_errors": {}, "definitions": {"valence_offset_eV": "The film's valence edge less the substrate's.", "conduction_offset_eV": "The film's conduction edge less the substrate's.", "work_of_separation_J_per_m2": "The energy to part the interface into two relaxed slabs, with the film still strained.", "shortest_distance_across_A": "The shortest distance between an atom of the substrate and one of the film.", "interface_dipole_eV": "How far joining raises the film's levels against the substrate's, from where a common vacuum level puts them."}, "search": ["the learned potential PET-MAD, with D3's dispersion, relaxed 32 placings, and has a work of separation of 1.48 J/m² for this one", "CuGaS₂ ends, before relaxing and in one cell of its face, in CuGaS₂, CuGaS₂ at 1.9 Å", "Ca₂Ge ends, before relaxing and in one cell of its face, in Ca₂, Ca₂Ge₂ at 1.1 Å, Ca₂Ge₂ at 2.5 Å"], "other_endings": [], "bonding": "shortest distance across 2.39 Å (Ge–Ga, the film's atom first); contacts within 1.17 times their covalent radii and 0.7 Å of both atoms' shortest: Ge–Ga 2.5 per nm² at 2.39–2.46 Å, Ca–S 11.5 per nm² at 2.75–3.13 Å, Ca–Ga 1.3 per nm² at 2.99 Å, Ca–Cu 3.8 per nm² at 3.17–3.24 Å", "structure": {"cell_A": [[4.373, 6.097, 0.0], [-8.502, 6.097, 0.0], [0.0, 0.0, 60.48]], "symbols": "S Cu Ga S S Cu Ga S S Cu Ga S S Cu Ga S S Cu Ga S S Cu Ga S S Cu Ga S S Cu Ga S S Cu Ga S S Cu Ga S S Cu Ga S S Cu Ga S S Cu Ga S S Cu Ga S S Cu Ga S S Cu Ga S S Cu Ga S S Cu Ga S S Cu Ga S S Cu Ga S S Cu Ga S S Cu Ga S S Cu Ga S S Cu Ga S Ca Ca Ca Ca Ge Ge Ge Ge Ca Ca Ca Ca Ca Ca Ca Ca Ge Ge Ge Ge Ca Ca Ca Ca Ca Ca Ca Ca Ge Ge Ge Ge Ca Ca Ca Ca Ca Ca Ca Ca Ge Ge Ge Ge Ca Ca Ca Ca Ca Ca Ca Ca Ge Ge Ge Ge Ca Ca Ca Ca Ca Ca Ca Ca Ge Ge Ge Ge Ca Ca Ca Ca", "substrate_atoms": 96, "positions_from_the_learned_potential_A": [[-1.05, 5.41, 7.14], [-1.37, 3.24, 7.67], [-5.57, 6.47, 7.66], [-5.25, 8.43, 6.82], [0.09, 2.28, 9.05], [-6.15, 8.97, 8.84], [-2.13, 6.09, 9.01], [2.2, 5.25, 9.01], [-5.24, 8.38, 10.88], [-5.29, 6.09, 10.88], [-1.01, 3.06, 10.89], [-1.02, 5.35, 10.9], [2.22, 5.34, 12.77], [0.0, 0.0, 12.77], [2.19, 3.05, 12.77], [0.03, 2.29, 12.77], [-1.0, 5.33, 14.64], [-1.03, 3.05, 14.64], [-5.28, 6.1, 14.64], [-5.25, 8.39, 14.64], [0.03, 2.29, 16.52], [2.19, 3.05, 16.52], [0.0, 0.0, 16.52], [2.22, 5.33, 16.52], [-5.25, 8.38, 18.39], [-5.28, 6.1, 18.39], [-1.03, 3.05, 18.39], [-1.0, 5.34, 18.4], [2.22, 5.34, 20.27], [0.0, 0.0, 20.27], [2.19, 3.05, 20.27], [0.03, 2.29, 20.27], [-1.0, 5.33, 22.14], [-3.1, 9.15, 22.15], [-5.28, 6.1, 22.15], [-5.25, 8.39, 22.15], [0.02, 2.31, 24.07], [-6.3, 9.1, 24.09], [-0.02, 0.05, 23.97], [2.23, 5.3, 23.99], [-5.27, 8.55, 26.11], [-5.12, 6.23, 25.99], [-3.1, 9.14, 25.71], [-1.03, 5.24, 25.91], [2.07, 5.69, 27.65], [-0.1, 0.13, 27.34], [-5.01, 10.12, 28.1], [0.07, 2.3, 27.95], [-7.49, 5.41, 7.14], [-3.43, 9.33, 7.67], [0.86, 6.47, 7.66], [-3.19, 2.34, 6.82], [-1.98, 8.38, 9.05], [0.29, 8.97, 8.84], [4.31, 6.09, 9.01], [-4.24, 5.25, 9.01], [-3.17, 2.29, 10.88], [1.14, 6.09, 10.88], [-3.08, 9.16, 10.89], [-3.08, 11.44, 10.9], [-4.22, 5.34, 12.77], [-2.06, 6.1, 12.77], [-4.25, 3.05, 12.77], [-2.04, 8.38, 12.77], [-3.07, 11.43, 14.64], [-3.1, 9.15, 14.64], [1.15, 6.1, 14.64], [-3.19, 2.29, 14.64], [-2.03, 8.39, 16.52], [-4.25, 3.05, 16.52], [-2.06, 6.1, 16.52], [-4.22, 5.33, 16.52], [1.18, 8.38, 18.39], [1.15, 6.1, 18.39], [-3.1, 9.15, 18.39], [-7.44, 5.34, 18.4], [-4.22, 5.34, 20.27], [-2.06, 6.1, 20.27], [-4.25, 3.05, 20.27], [-2.04, 8.38, 20.27], [-3.07, 11.43, 22.14], [-1.03, 3.05, 22.15], [1.15, 6.1, 22.15], [-3.19, 2.29, 22.15], [-1.99, 8.35, 23.93], [-4.24, 3.08, 24.02], [-2.05, 6.06, 24.01], [-4.23, 5.37, 24.05], [1.11, 8.42, 25.94], [1.04, 6.16, 25.7], [-1.05, 2.93, 26.02], [-7.3, 5.37, 25.78], [-4.45, 5.06, 27.88], [-2.63, 6.09, 27.22], [0.09, 8.25, 28.03], [-2.22, 8.25, 27.58], [1.1, 2.95, 53.66], [-4.66, 3.88, 53.66], [-3.93, 8.89, 52.93], [0.96, 6.74, 52.93], [-1.76, 3.19, 52.69], [-5.81, 6.51, 52.69], [2.6, 4.6, 51.59], [-1.38, 8.03, 51.58], [-3.12, 5.66, 51.5], [-0.09, 0.91, 51.51], [-0.05, 4.43, 50.28], [-2.07, 10.59, 50.28], [-5.44, 8.14, 49.82], [-3.18, 2.32, 49.82], [-2.05, 7.36, 48.68], [3.02, 5.45, 48.69], [0.24, 1.96, 48.53], [-4.0, 5.02, 48.53], [-3.76, 9.47, 47.35], [0.48, 6.41, 47.34], [-1.47, 4.07, 47.19], [-6.54, 5.97, 47.19], [1.86, 3.28, 46.11], [-0.36, 9.17, 46.11], [-3.49, 6.78, 45.53], [3.11, 6.99, 45.53], [-0.16, 6.0, 44.45], [-3.58, 10.19, 44.45], [-6.37, 6.7, 44.29], [-2.1, 3.66, 44.29], [-1.87, 8.11, 43.11], [2.38, 5.05, 43.11], [0.43, 2.71, 42.96], [-4.65, 4.61, 42.96], [-4.74, 8.02, 41.88], [1.54, 7.81, 41.88], [-1.59, 5.42, 41.29], [-3.49, 11.73, 41.29], [1.74, 4.64, 40.21], [-1.69, 8.83, 40.21], [-4.47, 5.34, 40.06], [-0.21, 2.3, 40.06], [0.03, 6.75, 38.87], [-4.23, 9.78, 38.87], [-6.18, 7.44, 38.72], [-2.75, 3.25, 38.72], [-2.85, 6.66, 37.64], [3.43, 6.45, 37.64], [0.3, 4.06, 37.05], [-1.6, 10.37, 37.06], [-4.86, 9.37, 35.98], [0.21, 7.47, 35.98], [-2.57, 3.98, 35.82], [-6.81, 7.03, 35.82], [1.93, 5.38, 34.64], [-2.33, 8.42, 34.64], [-4.32, 6.09, 34.51], [-0.93, 1.85, 34.45], [-0.84, 5.38, 33.48], [-3.26, 11.22, 33.26], [-6.46, 8.83, 32.8], [-3.93, 3.0, 32.9], [-2.95, 7.83, 31.75], [2.93, 7.02, 30.05], [-0.79, 3.08, 31.81], [-5.08, 5.77, 31.7], [-4.82, 10.01, 30.51], [-0.13, 7.5, 30.35], [-2.89, 4.49, 30.07], [-5.55, 7.34, 29.01], [0.65, 4.48, 29.68], [-1.98, 10.14, 29.57]], "relaxed_positions_A": [[-1.05, 5.41, 7.14], [-1.37, 3.24, 7.67], [-5.57, 6.47, 7.66], [-5.25, 8.43, 6.82], [0.09, 2.28, 9.05], [-6.15, 8.97, 8.84], [-2.13, 6.09, 9.01], [2.2, 5.25, 9.01], [-5.24, 8.38, 10.88], [-5.29, 6.09, 10.88], [-1.01, 3.06, 10.89], [-1.02, 5.35, 10.9], [2.22, 5.34, 12.77], [0.0, 0.0, 12.77], [2.19, 3.05, 12.77], [0.03, 2.29, 12.77], [-1.0, 5.33, 14.64], [-1.03, 3.05, 14.64], [-5.28, 6.1, 14.64], [-5.25, 8.39, 14.64], [0.03, 2.29, 16.52], [2.19, 3.05, 16.52], [0.0, 0.0, 16.52], [2.22, 5.33, 16.52], [-5.25, 8.38, 18.39], [-5.28, 6.1, 18.39], [-1.03, 3.05, 18.39], [-1.0, 5.34, 18.4], [2.22, 5.34, 20.27], [0.0, 0.0, 20.27], [2.19, 3.05, 20.27], [0.03, 2.29, 20.27], [-1.0, 5.33, 22.14], [-3.1, 9.15, 22.15], [-5.28, 6.1, 22.15], [-5.25, 8.39, 22.15], [0.02, 2.32, 24.06], [-6.3, 9.1, 24.12], [-0.02, 0.05, 23.98], [2.23, 5.3, 23.99], [-5.28, 8.53, 26.13], [-5.14, 6.23, 25.96], [-3.13, 9.14, 25.72], [-1.02, 5.26, 25.91], [2.05, 5.67, 27.71], [-0.12, 0.13, 27.34], [-4.99, 10.14, 28.2], [0.06, 2.3, 27.95], [-7.49, 5.41, 7.14], [-3.43, 9.33, 7.67], [0.86, 6.47, 7.66], [-3.19, 2.34, 6.82], [-1.98, 8.38, 9.05], [0.29, 8.97, 8.84], [4.31, 6.09, 9.01], [-4.24, 5.25, 9.01], [-3.17, 2.29, 10.88], [1.14, 6.09, 10.88], [-3.08, 9.16, 10.89], [-3.08, 11.44, 10.9], [-4.22, 5.34, 12.77], [-2.06, 6.1, 12.77], [-4.25, 3.05, 12.77], [-2.04, 8.38, 12.77], [-3.07, 11.43, 14.64], [-3.1, 9.15, 14.64], [1.15, 6.1, 14.64], [-3.19, 2.29, 14.64], [-2.03, 8.39, 16.52], [-4.25, 3.05, 16.52], [-2.06, 6.1, 16.52], [-4.22, 5.33, 16.52], [1.18, 8.38, 18.39], [1.15, 6.1, 18.39], [-3.1, 9.15, 18.39], [-7.44, 5.34, 18.4], [-4.22, 5.34, 20.27], [-2.06, 6.1, 20.27], [-4.25, 3.05, 20.27], [-2.04, 8.38, 20.27], [-3.07, 11.43, 22.14], [-1.03, 3.05, 22.15], [1.15, 6.1, 22.15], [-3.19, 2.29, 22.15], [-1.99, 8.36, 23.94], [-4.24, 3.08, 24.04], [-2.05, 6.07, 24.02], [-4.22, 5.37, 24.04], [1.13, 8.4, 25.93], [1.08, 6.13, 25.73], [-1.04, 2.93, 26.03], [-7.32, 5.36, 25.77], [-4.45, 5.01, 27.83], [-2.63, 6.08, 27.25], [0.1, 8.3, 28.05], [-2.21, 8.26, 27.58], [1.13, 2.96, 53.69], [-4.64, 3.89, 53.69], [-3.9, 8.9, 52.96], [0.99, 6.76, 52.96], [-1.74, 3.21, 52.72], [-5.79, 6.53, 52.72], [2.62, 4.62, 51.62], [-1.36, 8.04, 51.61], [-3.09, 5.68, 51.53], [-0.06, 0.92, 51.53], [-0.02, 4.44, 50.31], [-2.04, 10.61, 50.31], [-5.42, 8.15, 49.85], [-3.15, 2.33, 49.85], [-2.03, 7.37, 48.71], [3.05, 5.47, 48.71], [0.26, 1.97, 48.56], [-3.98, 5.03, 48.56], [-3.74, 9.48, 47.37], [0.51, 6.42, 47.37], [-1.44, 4.08, 47.22], [-6.52, 5.99, 47.22], [1.89, 3.3, 46.14], [-0.34, 9.18, 46.14], [-3.47, 6.8, 45.55], [3.14, 7.0, 45.56], [-0.13, 6.01, 44.48], [-3.56, 10.2, 44.48], [-6.34, 6.71, 44.32], [-2.08, 3.67, 44.32], [-1.84, 8.12, 43.14], [2.4, 5.06, 43.14], [0.45, 2.72, 42.98], [-4.62, 4.63, 42.98], [-4.72, 8.03, 41.91], [1.56, 7.82, 41.91], [-1.57, 5.43, 41.32], [-3.47, 11.74, 41.32], [1.76, 4.65, 40.24], [-1.66, 8.84, 40.24], [-4.44, 5.35, 40.08], [-0.18, 2.31, 40.09], [0.05, 6.76, 38.9], [-4.2, 9.8, 38.9], [-6.15, 7.46, 38.75], [-2.72, 3.27, 38.75], [-2.82, 6.67, 37.67], [3.46, 6.46, 37.67], [0.33, 4.07, 37.08], [-1.57, 10.38, 37.08], [-4.84, 9.39, 36.0], [0.24, 7.48, 36.01], [-2.55, 3.99, 35.85], [-6.79, 7.05, 35.85], [1.95, 5.4, 34.67], [-2.3, 8.44, 34.67], [-4.31, 6.09, 34.55], [-0.92, 1.86, 34.5], [-0.83, 5.38, 33.58], [-3.22, 11.23, 33.34], [-6.5, 8.85, 32.86], [-3.91, 2.98, 32.92], [-2.95, 7.82, 31.82], [2.91, 7.05, 30.08], [-0.84, 3.12, 31.83], [-5.08, 5.8, 31.69], [-4.8, 10.04, 30.58], [-0.17, 7.46, 30.34], [-2.87, 4.53, 30.09], [-5.48, 7.3, 29.0], [0.64, 4.47, 29.73], [-1.96, 10.11, 29.63]], "largest_force_eV_per_A": 0.046}, "notes_on_the_results": {"warnings": ["The joined cell has rearranged, moving an atom of Ga in CuGaS₂ by 1.7 Å and an atom of Ca in Ca₂Ge by 2.4 Å, and another search could end elsewhere."]}, "run_times": ["structure search with the learned potential PET-MAD and D3 (168 atoms): 314 s on 16 vCPUs (AMD EPYC).", "r²SCAN+rVV10 potentials and edges of a bulk crystal in our DFT code, 2 runs (8 to 12 atoms): 6 to 7 s each on 16 vCPUs (AMD EPYC).", "HSE06 band edges of a bulk crystal in our DFT code, 2 runs (8 to 12 atoms): 10 to 11 s each on 16 vCPUs (AMD EPYC).", "r²SCAN+rVV10 relaxation of a slab in our DFT code, 3 runs (72 to 168 atoms): 82 to 795 s each on 16 vCPUs (AMD EPYC).", "r²SCAN+rVV10 single point of a slab in our DFT code, 3 runs (72 to 168 atoms): 44 to 405 s each on 16 vCPUs (AMD EPYC)."]}